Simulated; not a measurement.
{"formula": "Sr5Pt2In", "space_group": "I4/mcm", "property": "orbital make-up of the electronic states", "method": {"name": "r²SCAN, with Löwdin's projections of the states", "program": "our DFT code", "known_error": "In our tests on 61 crystals, our DFT code and VASP agreed within 0.05 eV on a centre and 1 point on a share nine times in ten, but another choice of orbitals often changes a share by 10 to 60% of itself, and typically moves a centre by 0.1 eV, or by 0.3 for an early metal's d and 0.7 for a metal's p."}, "notes": ["Our DFT code projects the states on free atoms' orbitals, made orthogonal by Löwdin's method, and our own script averages over energy, so counts and shares are approximate.", "A shell's centre is the mean energy of the middle 80% of its filled states, over all its element's atoms, and its marks are the means around their 10% and 90% points. Its count includes its share of the bonds, so a formally empty shell has one too.", "Energies are from the Fermi level, and states are counted down to −12 eV, or −17 for In 5s and In 5p. A shell may have gaps between its marks, so its centre is a mean and needn't be a level. Weight in a distant band can pull a mark far out, and the centre too.", "Densities of states are of both spins, and are converged to about 5%, except beside narrow peaks and in dips. Those at the Fermi level are averaged over about 0.1 eV, so beside a steep edge they take in its tail.", "The rest of the states lies in shells that aren't named, such as most elements' outer s, or in no orbital, as between the atoms. Most metals' empty p shells aren't projected on, so their neighbours' counts and shares take in part of that weight.", "The empty d shell of Sr is projected on for the shares, and not for the counts.", "The d shell of Sr is wide enough to take in part of the neighbours' states, so its weight at the Fermi level can be too high.", "These states are calculated without spin–orbit coupling, which would split In 5p and Pt 5d."], "values": {"filled_shells": {"Pt 5d": {"electrons_per_atom": 9.5, "centre_eV": -2.83, "lower_mark_eV": -3.4, "upper_mark_eV": -2.0}, "In 5s": {"electrons_per_atom": 1.7, "centre_eV": -5.08, "lower_mark_eV": -5.5, "upper_mark_eV": -3.1}, "In 5p": {"electrons_per_atom": 3.5, "centre_eV": -0.85, "lower_mark_eV": -1.9, "upper_mark_eV": -0.2}}, "states_at_the_fermi_level_per_eV_per_atom": 0.33, "mean_states_per_eV_per_atom_in_ranges_from_the_fermi_level": {"−1.5 to 0 eV": 0.5, "−0.3 to 0 eV": 0.54, "0 to 0.3 eV": 0.38, "0 to 1.5 eV": 0.83}, "shares_at_the_fermi_level_percent": {"Sr 4d": 49, "In 5p": 22, "Pt 5d": 4, "In 5s": 1, "the rest": 25}, "states_at_the_fermi_level_per_eV_per_atom_of_its_element": {"Sr 4d": 0.26, "Pt 5d": 0.049, "In 5s": 0.027, "In 5p": 0.57}}, "structure": {"cell": {"a": 8.291, "c": 15.376}, "sites": [["Sr", "4c", 0, 0, 0], ["Sr", "16l", 0.1709, 0.6709, 0.1336], ["Pt", "8h", 0.3789, 0.8789, 0], ["In", "4a", 0, 0, 0.25]], "relaxed_in": "r²SCAN", "starting_structure": "a guess, made by putting other elements into another crystal's structure, and relaxing or resizing it with learned potentials"}, "ground_state": {"method": "r²SCAN", "program": "our DFT code", "energy_above_hull_meV_per_atom": 0, "magnetic_order": "none"}, "notes_on_the_results": {"notes": ["Within 1.5 eV of the Fermi level the density of states, per eV and atom and averaged over about 0.1 eV, is highest (1.37) at +1.30 eV. Within 1.5 eV of the Fermi level it is lowest (0.23) at −1.25 eV."]}, "run_times": {"this_property": ["Our DFT code, r²SCAN single point with density of states, 2 runs (16 atoms, 5×5×5 k-mesh, 9×9×9 k-mesh for the density of states): 37 to 42 s each on 16 vCPUs (AMD EPYC).", "Of these, the runs added for the analysis of the shells (methods run: r²SCAN) used 11 vCPU-minutes.", "Of these, the runs added for the analysis of the Fermi level (methods run: r²SCAN) used 9.9 vCPU-minutes.", "A calculation may also rest on runs that weren't added for it."]}}